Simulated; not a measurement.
{"formula": "Mg2Al3Sn", "space_group": "R-3m", "property": "orbital make-up of the electronic states", "method": {"name": "r²SCAN, with Löwdin's projections of the states", "program": "our DFT code", "known_error": "In our tests on 61 crystals, our DFT code and VASP agreed within 0.05 eV on a centre and 1 point on a share nine times in ten, but another choice of orbitals often changes a share by 10 to 60% of itself, and typically moves a centre by 0.1 eV, or by 0.3 for an early metal's d and 0.7 for a metal's p."}, "notes": ["Our DFT code projects the states on free atoms' orbitals, made orthogonal by Löwdin's method, and our own script averages over energy, so counts and shares are approximate.", "A shell's centre is the mean energy of the middle 80% of its filled states, over all its element's atoms, and its marks are the means around their 10% and 90% points. Its count includes its share of the bonds, so a formally empty shell has one too.", "Energies are from the Fermi level, and states are counted down to −17 eV. A shell may have gaps between its marks, so its centre is a mean and needn't be a level. Weight in a distant band can pull a mark far out, and the centre too.", "Densities of states are of both spins, and are converged to about 5%, except beside narrow peaks and in dips. Those at the Fermi level are averaged over about 0.1 eV, so beside a steep edge they take in its tail.", "These states are calculated without spin–orbit coupling, which would split Sn 5p."], "caution": "Some of these results are doubtful; see the notes after them.", "structure": {"cell": {"a": 5.319, "c": 15.052}, "sites": [["Mg", "6c", 0, 0, 0.3919], ["Al", "9d", 0.5, 0, 0.5], ["Sn", "3a", 0, 0, 0]], "relaxed_in": "r²SCAN", "starting_structure": "a guess, made by putting other elements into a known structure and scaling its cell"}, "values": {"filled_shells": {"Al 3p": {"electrons_per_atom": 2.5, "centre_eV": -3.95, "lower_mark_eV": -8.4, "upper_mark_eV": -0.8}, "Sn 5s": {"electrons_per_atom": 1.5, "centre_eV": -7.25, "lower_mark_eV": -10.2, "upper_mark_eV": -2.0}, "Sn 5p": {"electrons_per_atom": 3.2, "centre_eV": -3.37, "lower_mark_eV": -7.1, "upper_mark_eV": -0.7}}, "states_at_the_fermi_level_per_eV_per_atom": 0.42, "mean_states_per_eV_per_atom_in_ranges_from_the_fermi_level": {"−1.5 to 0 eV": 0.37, "−0.3 to 0 eV": 0.4, "0 to 0.3 eV": 0.42, "0 to 1.5 eV": 0.4}, "shares_at_the_fermi_level_percent": {"Al 3p": 35, "Sn 5p": 15, "Sn 5s": 3, "the rest": 47}, "states_at_the_fermi_level_per_eV_per_atom_of_its_element": {"Al 3p": 0.3, "Sn 5s": 0.068, "Sn 5p": 0.38}}, "ground_state": {"method": "r²SCAN", "program": "our DFT code", "energy_above_hull_meV_per_atom": 204, "magnetic_order": "none"}, "notes_on_the_results": {"notes": ["Within 1.5 eV of the Fermi level the density of states, per eV and atom and averaged over about 0.1 eV, is highest (0.46) at the upper end of that range. Within 1.5 eV of the Fermi level it is lowest (0.31) at −1.20 eV.", "The rest of the states lies in shells that aren't named, such as most elements' outer s, or in no orbital, as between the atoms. At the Fermi level it is so large that the named shells are a poor description. Most metals' empty p shells aren't projected on, so their neighbours' counts and shares take in part of that weight."]}, "run_times": {"this_property": ["Our DFT code, r²SCAN single point with density of states (6 atoms, 8×8×8 k-mesh, 15×15×15 k-mesh for the density of states): 8 s on 16 vCPUs (AMD EPYC)."]}}